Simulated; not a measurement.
{"film": "amorphous In–Ga–Zn oxide (In:Ga:Zn = 3:1:2)", "defect": "one added O", "series": "Added O atoms in amorphous In–Ga–Zn oxide (In:Ga:Zn = 3:1:2), from site to site", "method": "Plane-wave PAW DFT in our DFT code, at the one k-point (¼, ¼, ¼) and at the film's own fixed lattice. r²SCAN found the structures, with the middle of a smooth cutoff at 330 eV in the searches and then at 540 eV. HSE06, DD-PBE0 and HISS are single points at those structures, at 510 eV. DD-PBE0 has 1/ε∞ = 0.26 of exact exchange, by the film's calculated ε∞, and HISS is a double range-separated hybrid. An even number of electrons was relaxed without spin, and then tested for a lower magnetic state in r²SCAN, but in the hybrids only at a peroxide's saddles with a narrow gap. \"HSE06, relaxed\" is no single point, but has each structure converged again in HSE06. At each charge DFT relaxed starting structures about the site. Where a first round of those gave a form of the wanted sort, with an even number of electrons, a learned potential proposed more. The lowest form of that sort was taken, which needn't be the lowest in the cell. Where hops were searched, it then settled, step by step, into any lower minimum that it reaches with its charge kept, either over less than 0.2 eV or, if that minimum is no hop away, by a way no higher than its lowest hop. The film wasn't annealed about it. At −2 the added O is an oxide ion like the rest, and is taken to be the one that is left over when all O are matched to the perfect film's sites by the least movement. At 0 two O are bonded, as a peroxide. The first starts lay within about 3.5 Å of the chosen O, and were followed wherever they relaxed to. The charge −1, which has one hole within 4.2 Å of the added O, was searched from their forms. A single hole counts as trapped if two atoms have at least 0.45 of its spin in r²SCAN, by Hirshfeld's moments. r²SCAN tends to spread a hole, and to distort the film too little about it. It may find none where a hybrid would, and the hybrids' single points may bind one too weakly. That, or a missed form, would make the correlation energy U too low. So a hole was also relaxed in HSE06 directly, with the metals pushed back from one O near the defect, and the spin set there. It began from r²SCAN's lowest minimum, or from the form with no hole, and r²SCAN's starts may include its result. In \"HSE06, relaxed\", levels and comparisons between sites take the lower of the two forms, unless that hole went over 4.2 Å away. Where it's over 0.1 eV the lower, those comparisons leave out the other methods' values that involve this charge, as a film's means always do. They leave out those values in every method where HSE06's hole didn't stay at the defect, and r²SCAN's lies over 0.2 eV above one that spread or went elsewhere. A hop moves the defect by over 1.5 Å, or changes which anions are bonded to each other. It keeps its charge all the way, and in r²SCAN has a barrier back of at least 0.15 eV. Ways on which the charge leaves for a band weren't aimed at, and don't count. An oxide ion often moves by pushing on the next, so any O within 3 Å of it may make that move. But where the spare's own place moves no more than 1.5 Å, it's called a rearrangement, and isn't ranked among the ion's hops. A peroxide's paths were searched without spin, so a lower one on which its two holes part would be missed. A hop's barrier is r²SCAN's highest saddle over the start, with no zero-point energy or correction for images. Where it has several, those within 0.1 eV of that one were tested too, and some lower ones, as where its prefactor is large. So was every saddle at which a peroxide's bond is over 1.6 Å long, or shared with a third O, as the hybrids raise those. Its rate adds the waiting time over any of them that lengthens the wait by a quarter or more in some method. An untested one may still be the slowest. A rate is along that one way, and counts no time in any minimum but the start. A hop's end may fall further. A single hop may be undone, so these aren't the activation energies of diffusion. Climbing-image nudged elastic bands (NEBs) ran towards the likeliest neighbouring minima. A saddle was sought at each hump, and any that converged was relaxed down both sides, until saddles, or NEBs with no hump, joined the two ends, or a few rounds had run. The lowest hops found are given, with each sort of end in turn. Rates are from harmonic transition-state theory with quantum modes and no thermal expansion, times Skodje and Truhlar's tunnelling factor for a parabolic barrier. A prefactor is one saddle's rate divided by exp(−barrier/kT), so it includes the zero-point energy, which the barrier leaves out. Every method's rate has r²SCAN's prefactor, in which any other mode within 15 cm⁻¹ of zero counts as 15. The modes are the whole cell's, at the lower cutoff. Structures and charges are r²SCAN's. A way that was still unjoined after a few rounds of NEBs was dropped, unless those put it under every joined hop, in which case more were run. In, Ga and Zn count as bonded to O, F or N within 2.65, 2.35 and 2.5 Å, and to Cl within 0.35 more. Two anions are bonded within 2.1 Å, or 2.3 with Cl. A metal's count of O leaves out an added O₂. Its bond to O is broken or made if it passes that length by 0.15 Å on both sides.", "film's_making": "The film is modelled by 7 cubic, periodic and stoichiometric cells of 168 atoms, with no surface and no hydrogen of their own. A learned potential cooled each from a melt, at 10 K/ps from 1,900 to 700 K, at no pressure. 1 more of this film's cells was dropped for beginning to crystallise. r²SCAN relaxed the cells to zero pressure, though a cube keeps a shear stress of about 1 GPa, and aged them: it put a vacancy (neutral, and +2) or a proton at each O, or a hydride beside each metal atom, relaxed, undid that and relaxed again, and kept any form that was over 0.04 eV lower with no O–O or metal–metal bond. A wider search can still find lower ones. A sputtered or ALD film isn't made so, and its structure may differ.", "known_errors": "At 14 sites of seven such defects in two compositions, r²SCAN's search was repeated with about twice the starts and paths. Two, of F and Cl in an O's place, found lower starts and hadn't ended. Of the others' 14 lowest barriers, eight stayed within 0.05 eV, and six fell, by 3 to 23%, so a lower hop is often missed. Converged again in cells four times as large, in r²SCAN at the lower cutoff, 13 barriers moved by 0.06 eV (root mean square; 4% of their mean), and one of them by about 20%. Another, which moves 26 atoms, didn't converge there. At the same structures, 94 r²SCAN barriers, none of them O₂'s, differed in VASP by 0.05 eV (root mean square; 4% of their mean), and the oxide ion's by 9%. Against the RPA at the same structures, 131 barriers of F, Cl, N₂ and the oxide ion differed by 8% in r²SCAN, 4% in HSE06, 5% in DD-PBE0 and 14% in HISS (root mean squares, over their mean of 1.3 eV). But 31 of a peroxide were on average 5% under the RPA's in r²SCAN, and 28% over it in HSE06, 33% in DD-PBE0 and 55% in HISS. These defects' prefactors weren't tested, and nor was the harmonic approximation.", "lab_check": "We know of no measured barrier or rate that is surely this defect's, so these values are unchecked.", "cell": {"atoms": "In36 Ga12 Zn24 O96", "side_Å": 13.01, "film's_density_g/cm³": 6.19}, "site": "cell 5, site 82, an O that was chosen at random, apart from its cell's others", "charges": [{"charge": "−2", "start": {"it_is": "an oxide ion", "its_anions": [{"atom": "O", "its_metals_(and_how_many_O_each_has)": "Ga at 1.79 Å (4 O), Zn at 2.00 Å (4 O), In at 2.13 Å (6 O)", "Bader_charge_e": -1.3}]}, "other_charges'_lowest_forms,_with_electrons_at_the_conduction_edge": {"0": {"away_Å": 1.8, "over_this_start,_with_that_move_but_no_barrier_eV": {"r²SCAN": 0.91, "HSE06": 1.17, "DD-PBE0": 1.86, "HISS": 1.97, "HSE06, relaxed": 1.22}}, "−1": {"away_Å": 0.1, "over_this_start,_with_that_move_but_no_barrier_eV": {"r²SCAN": 0.68, "HSE06": 1.11, "DD-PBE0": 1.46, "HISS": 1.49, "HSE06, relaxed": 1.07}}}, "search": "43 relaxations at neighbouring places, 34 NEBs and 38 saddles, some of which may be the same", "hops": [{"hop": "the spare oxide ion moves on", "the_spare's_place_moves,_whichever_O_takes_it,_by_Å": 6.55, "saddles_on_the_way": 3, "film's_change": {"furthest_move": "O by 1.78 Å", "move_over_0.5_Å": "4 O, 2 Ga, 1 Zn and 1 In", "bonds_broken": "2 In–O, 1 Ga–O and 2 Zn–O", "bonds_made": "2 In–O, 1 Ga–O and 3 Zn–O"}, "saddle": {"its_unstable_mode_moves_most": "O", "moving_O's_metals": "Ga at 1.81 Å (4 O), In at 2.10 Å (6 O), In at 2.60 Å (6 O)", "atoms_within_3.5_Å_of_the_moving_O_xyz": "O 0.00 0.00 0.00; Ga 0.85 -1.43 0.70; In 0.42 2.01 -0.43; Zn -2.27 0.22 1.07; In -1.71 -0.34 -1.93; O -1.58 2.10 0.57; O 1.23 -2.19 -1.03; O -0.99 1.58 -2.09; O -2.56 -1.23 -0.26; Zn 2.14 -0.59 -1.85; O -0.45 -2.33 1.67; O 2.22 1.33 -1.56; O 1.88 2.72 0.86; O 2.50 -2.05 1.18", "imaginary_wavenumber_cm⁻¹": 79}, "end": {"it_is": "an oxide ion", "its_anions": [{"atom": "O", "its_metals_(and_how_many_O_each_has)": "In at 2.13 Å (6 O), Zn at 2.15 Å (5 O), In at 2.22 Å (5 O), Zn at 2.46 Å (5 O), In at 2.53 Å (6 O)", "Bader_charge_e": -1.28}]}, "end_over_the_start_eV": {"r²SCAN": 0.57, "HSE06": 0.69, "DD-PBE0": 0.7, "HISS": 0.9, "HSE06, relaxed": 0.67}, "barrier_eV": {"r²SCAN": 0.86, "HSE06": 1.06, "DD-PBE0": 1.07, "HISS": 1.29, "HSE06, relaxed": 1.04}, "barrier's_range_across_methods": {"eV": 0.43, "percent_of_their_mean": 41}, "zero-point_change_eV": -0.06, "rates": {"100 °C": {"prefactor_THz": 18.0, "log10_of_the_rate_per_second": {"r²SCAN": 1.6, "HSE06": -1.1, "DD-PBE0": -1.2, "HISS": -4.2, "HSE06, relaxed": -0.8}, "range_in_decades": 5.8}, "250 °C": {"prefactor_THz": 14.0, "log10_of_the_rate_per_second": {"r²SCAN": 4.9, "HSE06": 3.0, "DD-PBE0": 2.8, "HISS": 0.7, "HSE06, relaxed": 3.2}, "range_in_decades": 4.2}, "400 °C": {"prefactor_THz": 13.0, "log10_of_the_rate_per_second": {"r²SCAN": 6.7, "HSE06": 5.2, "DD-PBE0": 5.1, "HISS": 3.4, "HSE06, relaxed": 5.3}, "range_in_decades": 3.2}}}, {"hop": "the spare oxide ion moves on", "the_spare's_place_moves,_whichever_O_takes_it,_by_Å": 6.99, "saddles_on_the_way": 5, "film's_change": {"furthest_move": "O by 2.92 Å", "move_over_0.5_Å": "11 O, 1 Zn and 2 In", "bonds_broken": "8 In–O, 1 Ga–O and 1 Zn–O", "bonds_made": "8 In–O, 3 Ga–O and 2 Zn–O"}, "saddle": {"its_unstable_mode_moves_most": "O", "moving_O's_metals": "Zn at 1.91 Å (4 O), In at 2.04 Å (5 O)", "atoms_within_3.5_Å_of_the_moving_O_xyz": "O 0.00 0.00 0.00; Zn -1.68 0.43 0.79; In 0.11 1.30 -1.57; O 1.86 0.35 -2.26; O -2.88 -0.49 -0.55; In 2.31 1.52 1.12; O 0.57 1.64 2.44; Zn 1.74 -1.48 -1.96; O -1.60 -0.82 2.41; O 1.13 2.83 -0.13; O -1.37 0.10 -2.75; In -1.76 -1.79 -1.83; Zn -1.18 -2.50 1.56; O 3.04 -0.41 0.95; In 2.12 -2.18 1.56; O 0.14 -2.51 -2.37", "imaginary_wavenumber_cm⁻¹": 48}, "end": {"it_is": "an oxide ion", "its_anions": [{"atom": "O", "its_metals_(and_how_many_O_each_has)": "In at 2.12 Å (5 O), In at 2.17 Å (5 O), In at 2.19 Å (5 O), Ga at 2.21 Å (5 O)", "Bader_charge_e": -1.27}]}, "end_over_the_start_eV": {"r²SCAN": 0.35, "HSE06": 0.51, "DD-PBE0": 0.53, "HISS": 0.77, "HSE06, relaxed": 0.5}, "barrier_eV": {"r²SCAN": 0.88, "HSE06": 1.17, "DD-PBE0": 1.21, "HISS": 1.65, "HSE06, relaxed": 1.17}, "barrier's_range_across_methods": {"eV": 0.77, "percent_of_their_mean": 63}, "zero-point_change_eV": -0.13, "rates": {"100 °C": {"prefactor_THz": 740.0, "log10_of_the_rate_per_second": {"r²SCAN": 3.0, "HSE06": -1.0, "DD-PBE0": -1.4, "HISS": -7.4, "HSE06, relaxed": -1.0}, "range_in_decades": 10.4}, "250 °C": {"prefactor_THz": 430.0, "log10_of_the_rate_per_second": {"r²SCAN": 6.1, "HSE06": 3.3, "DD-PBE0": 3.0, "HISS": -1.3, "HSE06, relaxed": 3.3}, "range_in_decades": 7.4}, "400 °C": {"prefactor_THz": 340.0, "log10_of_the_rate_per_second": {"r²SCAN": 7.9, "HSE06": 5.7, "DD-PBE0": 5.5, "HISS": 2.2, "HSE06, relaxed": 5.7}, "range_in_decades": 5.8}}, "notes": ["Much of the cell rearranges on the way, so its barrier and prefactor may depend strongly on the cell's size."]}], "barriers_of_the_other_hops_that_were_found,_in_r²SCAN_at_the_lower_cutoff_eV": [0.94, 1.42], "notes": ["While its hops were searched, it settled 0.11 eV under the first search's lowest form, in r²SCAN, and they start from there.", "r²SCAN's search also met a minimum 0.42 eV under the start, with the defect 5.1 Å away and 19 of the atoms moved by over 0.5 Å. That may be a gain of the film's own.", "In r²SCAN, another charge's lowest form lies under the top of every hop that was found, so it may sooner change its charge. Doing so in place may take more."]}, {"charge": "0", "start": {"it_is": "a peroxide ion", "bonds": ["O–O at 1.487 Å"], "its_anions": [{"atom": "O", "its_metals_(and_how_many_O_each_has)": "Ga at 1.86 Å (4 O), In at 2.27 Å (6 O)", "Bader_charge_e": -0.74}, {"atom": "O", "its_metals_(and_how_many_O_each_has)": "Zn at 2.02 Å (4 O), In at 2.32 Å (5 O)", "Bader_charge_e": -0.7}]}, "other_charges'_lowest_forms,_with_electrons_at_the_conduction_edge": {"−1": {"away_Å": 1.7, "over_this_start,_with_that_move_but_no_barrier_eV": {"r²SCAN": -0.23, "HSE06": -0.06, "DD-PBE0": -0.39, "HISS": -0.48, "HSE06, relaxed": -0.15}}, "−2": {"away_Å": 1.8, "over_this_start,_with_that_move_but_no_barrier_eV": {"r²SCAN": -0.91, "HSE06": -1.17, "DD-PBE0": -1.86, "HISS": -1.97, "HSE06, relaxed": -1.22}}}, "search": "36 relaxations at neighbouring places, 9 NEBs and 9 saddles, some of which may be the same", "hops": [{"hop": "the O–O bond passes to another pair of O", "saddles_on_the_way": 1, "film's_change": {"furthest_move": "O by 1.84 Å", "move_over_0.5_Å": "1 O", "bonds_broken": "1 In–O", "bonds_made": "1 Zn–O"}, "saddle": {"its_unstable_mode_moves_most": "O", "bonds": ["O–O at 1.945 Å", "O–O at 1.992 Å"], "its_anions": [{"atom": "O", "its_metals_(and_how_many_O_each_has)": "Zn at 1.99 Å (4 O), In at 2.16 Å (5 O), In at 2.20 Å (6 O)", "Bader_charge_e": -0.98}, {"atom": "O", "its_metals_(and_how_many_O_each_has)": "Ga at 1.86 Å (5 O), In at 2.21 Å (6 O)", "Bader_charge_e": -1.06}, {"atom": "O", "its_metals_(and_how_many_O_each_has)": "Zn at 1.99 Å (4 O), In at 2.19 Å (5 O), Ga at 2.21 Å (5 O)", "Bader_charge_e": -0.72}], "moving_O's_metals": "Zn at 1.99 Å (4 O), In at 2.19 Å (5 O), Ga at 2.21 Å (5 O)", "atoms_within_3.5_Å_of_the_moving_O_xyz": "O 0.00 0.00 0.00; O 0.92 -1.69 -0.31; Zn 1.01 1.38 -1.02; O -0.86 1.64 0.72; In -1.21 -1.68 -0.71; Ga -0.20 0.61 2.11; O 1.43 -0.23 2.15; O 1.19 0.18 -2.67; O -2.19 -0.28 -1.97; Zn 1.45 -2.04 1.57; O -1.58 -0.56 2.59; O 2.95 0.89 -0.48; In 2.59 -1.02 -1.58; In -2.94 1.45 -1.07", "imaginary_wavenumber_cm⁻¹": 260}, "end": {"it_is": "a peroxide ion", "bonds": ["O–O at 1.496 Å"], "its_anions": [{"atom": "O", "its_metals_(and_how_many_O_each_has)": "Zn at 2.02 Å (4 O), In at 2.16 Å (6 O)", "Bader_charge_e": -0.71}, {"atom": "O", "its_metals_(and_how_many_O_each_has)": "In at 2.06 Å (4 O), Zn at 2.20 Å (5 O)", "Bader_charge_e": -0.69}]}, "end_over_the_start_eV": {"r²SCAN": 0.39, "HSE06": 0.4, "DD-PBE0": 0.41, "HISS": 0.48, "HSE06, relaxed": 0.39}, "barrier_eV": {"r²SCAN": 1.02, "HSE06": 1.52, "DD-PBE0": 1.56, "HISS": 1.95, "HSE06, relaxed": 1.5}, "barrier's_range_across_methods": {"eV": 0.94, "percent_of_their_mean": 62}, "zero-point_change_eV": -0.05, "rates": {"100 °C": {"prefactor_THz": 22.0, "log10_of_the_rate_per_second": {"r²SCAN": -0.4, "HSE06": -7.2, "DD-PBE0": -7.8, "HISS": -13.0, "HSE06, relaxed": -7.0}, "range_in_decades": 12.7}, "250 °C": {"prefactor_THz": 17.0, "log10_of_the_rate_per_second": {"r²SCAN": 3.4, "HSE06": -1.4, "DD-PBE0": -1.8, "HISS": -5.6, "HSE06, relaxed": -1.2}, "range_in_decades": 9.0}, "400 °C": {"prefactor_THz": 15.0, "log10_of_the_rate_per_second": {"r²SCAN": 5.6, "HSE06": 1.8, "DD-PBE0": 1.5, "HISS": -1.4, "HSE06, relaxed": 1.9}, "range_in_decades": 7.0}}}], "barriers_of_the_other_hops_that_were_found,_in_r²SCAN_at_the_lower_cutoff_eV": [1.43, 1.45, 1.62, 1.94, 1.99, 2.35], "notes": ["In r²SCAN, HSE06, DD-PBE0, HISS and relaxed HSE06, another charge's lowest form lies under the top of every hop that was found, so it may sooner change its charge in a film that has free electrons. Doing so in place may take more."]}], "note_on_the_runs": "A run of rough relaxations has up to four, with the time of all and the steps of the longest.", "run_times": ["rough r²SCAN relaxations of a search, in our DFT code, 21 runs (169 atoms): 295 to 2,618 s each on 4 vCPUs (AMD EPYC, AMD EPYC 9755, Intel Xeon).", "rough r²SCAN bands, with their saddles and descents, in our DFT code, 43 runs (169 atoms): 500 to 6,150 s each on 4 vCPUs (AMD EPYC, AMD EPYC 9755, Intel Xeon).", "r²SCAN saddle search and single point, in our DFT code, 3 runs (169 atoms): 557 to 1,015 s each on 8 vCPUs (Intel Xeon).", "single points in HSE06, DD-PBE0, HISS, with the search for lower states, in our DFT code, 6 runs (169 atoms): 39 to 69 s each on one H100.", "HSE06 saddle search and single point, in our DFT code, 3 runs (169 atoms): 31 to 41 s each on one H100.", "r²SCAN relaxation and single point, in our DFT code, 3 runs (169 atoms): 270 to 486 s each on 8 vCPUs (AMD EPYC 9755, Intel Xeon).", "HSE06 relaxation and single point, in our DFT code, 3 runs (169 atoms): 22 to 33 s each on one H100.", "the whole cell's rough r²SCAN force constants, by finite differences, in our DFT code, 6 runs (169 atoms): 174 to 197 s each on one H100.", "single points in r²SCAN, HSE06, DD-PBE0, HISS, with the search for lower states, in our DFT code, 2 runs (169 atoms): 45 to 59 s each on one H100."]}